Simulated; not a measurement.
{"material": "amorphous Al₃₈Si₃₀Ta₂₅Y₇ oxide", "family": "silicate, aluminate and oxynitride glasses", "design": {"Al": 38, "Mg": 0, "Sr": 0, "La": 0, "Y": 7, "Sc": 0, "Ta": 25, "Ti": 0, "nitrogen": 0}, "nominal_atomic_percent": {"Al": 13.1, "Si": 10.35, "Ta": 8.62, "Y": 2.41, "O": 65.52}, "method": "One small cell of this glass, which a learned potential quenched from the melt. r²SCAN in the DFT code relaxed the atoms without spin, in a cell whose volume the potential had set, and HSE06 was run on the result. A gap lies between a cell's highest filled and lowest empty levels at Γ, so tail and defect states count. The formation energy is from the elements' crystals and O₂ and N₂ molecules, with no correction. The quench is many orders of magnitude faster than any real melt's, and the glass has no hydrogen or pores, so a deposited film may be denser or lighter. This composition may crystallise or unmix when it is really melted.", "check_against_measurements": "None of these values has been checked against measurements.", "atoms_in_the_cell": {"Al": 9, "O": 52, "Si": 9, "Ta": 7, "Y": 2}, "shows_crystalline_order": false, "formation_energy_ev_per_atom": -3.019, "r2scan_gap_ev": 3.631, "hse06_gap_ev": 4.815, "relaxation": {"converged": true, "steps": 10, "energy_change_ev": -0.209, "largest_force_left_ev_per_angstrom": 0.025}, "structure_from_the_learned_potential": {"cubic_cell_side_angstrom": 10.447, "positions_angstrom": {"Al": [[9.869, 0.333, 5.54], [9.778, 9.859, 8.023], [9.844, 3.188, 4.668], [4.844, 6.884, 1.576], [5.942, 4.7, 3.51], [10.225, 1.186, 10.137], [5.354, 4.664, 0.312], [1.401, 7.788, 9.426], [4.104, 6.687, 8.752]], "O": [[2.336, 6.423, 8.833], [6.472, 10.192, 6.337], [3.303, 2.465, 5.063], [1.982, 5.471, 1.383], [5.241, 5.19, 1.99], [9.982, 4.865, 1.84], [4.584, 0.332, 8.12], [7.553, 3.015, 8.167], [0.943, 7.039, 3.225], [3.233, 0.094, 3.837], [0.68, 0.561, 8.752], [2.481, 9.053, 8.895], [4.901, 5.501, 4.63], [6.833, 8.402, 4.533], [0.609, 2.041, 5.452], [6.228, 7.772, 2.065], [6.468, 9.944, 9.931], [8.431, 2.912, 5.6], [0.069, 9.442, 6.431], [8.374, 0.146, 4.52], [1.541, 3.16, 0.489], [5.844, 0.361, 3.835], [9.069, 0.943, 7.114], [3.136, 7.592, 5.803], [8.994, 10.41, 9.682], [0.273, 0.628, 1.249], [2.348, 2.447, 7.594], [4.1, 3.582, 10.263], [10.244, 8.083, 8.735], [0.09, 5.03, 9.822], [9.893, 3.537, 7.717], [7.04, 4.383, 0.011], [1.175, 7.848, 0.694], [3.579, 2.191, 2.023], [2.965, 1.208, 10.135], [4.379, 5.466, 7.525], [7.451, 5.835, 3.554], [8.059, 10.212, 1.685], [8.224, 8.025, 0.022], [5.707, 2.999, 3.663], [8.819, 7.775, 2.98], [4.814, 6.345, 10.31], [5.081, 8.022, 8.144], [1.978, 4.871, 6.056], [0.259, 10.274, 3.946], [9.396, 2.711, 10.294], [9.547, 2.364, 3.157], [3.375, 7.532, 2.214], [7.992, 8.693, 7.953], [2.393, 0.325, 6.41], [10.027, 4.926, 4.625], [8.429, 6.02, 8.654]], "Si": [[6.857, 10.023, 4.785], [2.163, 1.916, 6.056], [7.224, 7.492, 3.265], [8.677, 7.566, 8.956], [8.696, 2.547, 7.121], [0.761, 4.576, 0.78], [7.898, 9.631, 0.183], [1.898, 7.047, 1.862], [3.104, 2.558, 0.534]], "Ta": [[2.673, 0.383, 8.458], [9.542, 0.583, 2.669], [9.688, 6.074, 3.247], [3.578, 5.813, 5.881], [4.349, 1.603, 3.655], [6.028, 9.561, 8.082], [8.545, 4.147, 9.387]], "Y": [[1.474, 4.408, 8.116], [1.967, 9.153, 4.868]]}}, "structure_relaxed_by_dft": {"cubic_cell_side_angstrom": 10.447, "positions_angstrom": {"Al": [[9.792, 0.268, 5.529], [9.788, 9.886, 8.04], [9.873, 3.163, 4.637], [4.876, 6.856, 1.59], [5.973, 4.653, 3.505], [10.2, 1.195, 10.149], [5.347, 4.661, 0.27], [1.404, 7.86, 9.441], [4.077, 6.698, 8.747]], "O": [[2.313, 6.482, 8.837], [6.452, 10.198, 6.351], [3.374, 2.485, 5.094], [1.983, 5.486, 1.313], [5.294, 5.151, 1.959], [9.974, 4.891, 1.812], [4.577, 0.333, 8.17], [7.558, 3.008, 8.128], [0.946, 6.981, 3.195], [3.181, 0.115, 3.877], [0.668, 0.591, 8.765], [2.478, 9.115, 8.857], [4.92, 5.512, 4.58], [6.807, 8.354, 4.578], [0.645, 2.083, 5.431], [6.254, 7.742, 2.096], [6.441, 9.889, 9.944], [8.441, 2.892, 5.551], [0.063, 9.435, 6.439], [8.326, 0.106, 4.508], [1.509, 3.117, 0.641], [5.801, 0.299, 3.838], [9.07, 0.948, 7.088], [3.14, 7.577, 5.765], [8.952, 10.437, 9.672], [0.244, 0.581, 1.253], [2.34, 2.504, 7.592], [4.028, 3.63, 10.286], [10.242, 8.136, 8.758], [0.125, 4.97, 9.797], [9.888, 3.552, 7.698], [7.02, 4.354, 10.359], [1.221, 7.909, 0.711], [3.626, 2.191, 2.048], [2.937, 1.244, 10.156], [4.339, 5.456, 7.534], [7.489, 5.794, 3.543], [8.05, 10.236, 1.675], [8.252, 8.039, 0.038], [5.736, 2.967, 3.694], [8.836, 7.761, 3.058], [4.813, 6.355, 10.302], [5.05, 8.027, 8.106], [2.031, 4.885, 5.964], [0.247, 10.274, 3.957], [9.349, 2.705, 10.317], [9.549, 2.344, 3.12], [3.399, 7.475, 2.247], [7.971, 8.69, 7.976], [2.393, 0.373, 6.446], [10.024, 4.91, 4.632], [8.468, 6.028, 8.691]], "Si": [[6.818, 9.977, 4.797], [2.181, 1.961, 6.05], [7.242, 7.461, 3.303], [8.685, 7.582, 8.969], [8.714, 2.559, 7.077], [0.775, 4.564, 0.766], [7.883, 9.634, 0.187], [1.924, 7.037, 1.84], [3.083, 2.578, 0.593]], "Ta": [[2.68, 0.454, 8.468], [9.54, 0.554, 2.67], [9.705, 6.045, 3.244], [3.629, 5.823, 5.852], [4.363, 1.576, 3.685], [6.01, 9.556, 8.093], [8.561, 4.126, 9.351]], "Y": [[1.473, 4.486, 8.006], [1.976, 9.195, 4.952]]}}, "run_times": ["a learned potential's quench at 7 K/ps in LAMMPS, 4 melts to a run, 4 runs (397 to 398 atoms): 3,334 to 3,990 s each on 4 vCPUs (AMD EPYC).", "a learned potential's quench of 6 small cells in LAMMPS (81 atoms): 192 s on 4 vCPUs (Intel Xeon).", "r²SCAN relaxation, 6 runs (79 to 84 atoms): 42 to 135 s each on 16 vCPUs (AMD EPYC, Intel Xeon).", "r²SCAN single point, 6 runs (79 to 84 atoms): 6 to 27 s each on 16 vCPUs (AMD EPYC, Intel Xeon).", "HSE06 single point, 6 runs (79 to 84 atoms): 12 to 38 s each on 16 vCPUs (AMD EPYC, Intel Xeon)."]}